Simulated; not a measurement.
{"formula": "Y3CuIn5", "space_group": "P-62m", "property": "orbital make-up of the electronic states", "method": {"name": "r²SCAN, with Löwdin's projections of the states", "program": "our DFT code", "known_error": "In our tests on 61 crystals, our DFT code and VASP agreed within 0.05 eV on a centre and 1 point on a share nine times in ten, but another choice of orbitals often changes a share by 10 to 60% of itself, and typically moves a centre by 0.1 eV, or by 0.3 for an early metal's d and 0.7 for a metal's p."}, "notes": ["Our DFT code projects the states on free atoms' orbitals, made orthogonal by Löwdin's method, and our own script averages over energy, so counts and shares are approximate.", "A shell's centre is the mean energy of the middle 80% of its filled states, over all its element's atoms, and its marks are the means around their 10% and 90% points. Its count includes its share of the bonds, so a formally empty shell has one too.", "Energies are from the Fermi level, and states are counted down to −12 eV, or −17 for Y 4d, In 5s and In 5p. A shell may have gaps between its marks, so its centre is a mean and needn't be a level. Weight in a distant band can pull a mark far out, and the centre too.", "Densities of states are of both spins, and are converged to about 5%, except beside narrow peaks and in dips. Those at the Fermi level are averaged over about 0.1 eV, so beside a steep edge they take in its tail.", "The rest of the states lies in shells that aren't named, such as most elements' outer s, or in no orbital, as between the atoms. Most metals' empty p shells aren't projected on, so their neighbours' counts and shares take in part of that weight.", "The d shell of Y is wide enough to take in part of the neighbours' states, so its weight in the filled states and at the Fermi level can be too high.", "These states are calculated without spin–orbit coupling, which would split In 5p."], "structure": {"cell": {"a": 7.518, "c": 4.398}, "sites": [["Y", "3f", 0.3947, 0, 0], ["Cu", "1a", 0, 0, 0], ["In", "2d", "1/3", "2/3", 0.5], ["In", "3g", 0.7615, 0, 0.5]], "relaxed_in": "r²SCAN", "starting_structure": "a guess, made by putting other elements into another crystal's structure, and relaxing or resizing it with learned potentials"}, "values": {"filled_shells": {"Y 4d": {"electrons_per_atom": 2.1, "centre_eV": -2.04, "lower_mark_eV": -6.0, "upper_mark_eV": -0.3}, "Cu 3d": {"electrons_per_atom": 9.7, "centre_eV": -3.4, "lower_mark_eV": -3.8, "upper_mark_eV": -2.8}, "In 5s": {"electrons_per_atom": 1.1, "centre_eV": -6.11, "lower_mark_eV": -8.5, "upper_mark_eV": -2.3}, "In 5p": {"electrons_per_atom": 2.3, "centre_eV": -2.79, "lower_mark_eV": -6.7, "upper_mark_eV": -0.8}}, "states_at_the_fermi_level_per_eV_per_atom": 0.4, "mean_states_per_eV_per_atom_in_ranges_from_the_fermi_level": {"−1.5 to 0 eV": 0.55, "−0.3 to 0 eV": 0.47, "0 to 0.3 eV": 0.42, "0 to 1.5 eV": 0.46}, "shares_at_the_fermi_level_percent": {"Y 4d": 53, "In 5p": 30, "In 5s": 9, "Cu 3d": 3, "the rest": 6}, "states_at_the_fermi_level_per_eV_per_atom_of_its_element": {"Y 4d": 0.63, "Cu 3d": 0.12, "In 5s": 0.062, "In 5p": 0.22}}, "ground_state": {"method": "r²SCAN", "program": "our DFT code", "energy_above_hull_meV_per_atom": 5, "magnetic_order": "none"}, "notes_on_the_results": {"notes": ["Within 1.5 eV of the Fermi level the density of states, per eV and atom and averaged over about 0.1 eV, is highest (0.86) at −1.30 eV. It stays above half of that from −2.23 to −0.68 eV, which reaches beyond those 1.5 eV. Within 1.5 eV of the Fermi level it is lowest (0.29) at −0.45 eV."]}, "run_times": {"this_property": ["Our DFT code, r²SCAN single point with density of states (9 atoms, 288 k-points, 1,500-point k-mesh for the density of states): 26 s on 16 vCPUs (AMD EPYC)."]}}